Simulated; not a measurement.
{"subject": "a clean grain boundary", "material": "TaN (WC type)", "boundary": "(10-15) twin boundary", "method": "Plane-wave PAW DFT in our DFT code, at 0 K, without vibrations or spin–orbit coupling. The cell is a periodic bicrystal of 88 atoms, with two equivalent boundaries about 13 Å apart. r²SCAN relaxed its atoms (to 0.01 eV/Å, from a shaken start in place of the program's test for saddles) and its third vector, with the other two held at r²SCAN's bulk lattice. The boundary's energy is the bicrystal's excess over the perfect crystal, on the same k-points in the plane. The work of separation is the energy to part one boundary into two faces in 2 times its repeat, so it has no plastic work and no larger reconstruction. The faces are as the cut leaves them, and may keep part of the boundary. They may also be rough, or rebuild within that repeat as they relax. r²SCAN relaxed the faces on a coarser mesh, and their energy is on one as fine as the bicrystal's. Wherever its k-points in the plane aren't the bicrystal's, the work counts from a further single point of the bicrystal on them. The values in PBEsol and RPBE are single points on r²SCAN's structures, scaled evenly to each method's own bulk volume. The bicrystal's mesh has 90 k-points, a Gaussian smearing of 0.15 eV is extrapolated to none, and the smooth cutoff's middle is 510 eV in r²SCAN, 480 eV in PBEsol and 480 eV in RPBE. The search for lower electronic states was on for these energies.", "search": "Potentials only proposed the structures. 4,393 trials, many with annealing, varied the grains' slide and the boundary's number of atoms, in repeats of up to 2 coincidence cells, at the crystal's own composition. Most ran on the learned potential NEP89, and the learned potential PET-MAD ranked the best. The first two searches, which were independent, ended on the same energy. r²SCAN relaxed 3 candidates, and this is the lowest that ended soundly, or the simplest within 0.003 J/m² plus 0.7% of it. The cut is the weaker in r²SCAN of the two weakest that the potential found in 704 trials, in the boundary's own repeat and a larger one. It tried flat and wavy cuts, and others from annealing which side each atom goes to, on a fitted count of broken bonds.", "lab_check": "Our energies of conducting compounds' boundaries have no lab check, as we found no usable measurement.", "our_tests": "These are of samples from all our crystals. Of 62 boundaries searched again, about three times as long and from other seeds, 4 fell by 3 to 5% in energy and no other by over 1%. In 30, grains 1.7 times as thick changed the energy by 1.3% on average (at most 6.5%), and the excess volume by 0.03 Å (10% of its mean). Relaxing 13 again, with no symmetry and the program's own tolerances and test for saddles, left 12 within 0.5%, while one grain of the other transformed. On six, VASP's r²SCAN was within 3% of our DFT code's in the work of separation, and in the energy within 4%, or 0.003 J/m² for a twin of 0.02.", "doubts": ["Its work of separation is an upper bound, as a larger repeat or a further search may find a weaker cut."], "geometry": {"relation": "The upper grain is the lower one turned by 180° about the boundary's normal.", "disorientation_deg": 65, "lower_grain's_directions": {"x": "[1-210]", "y": "[50-5-2]"}, "r²SCAN_lattice_constants_A": [2.937, 2.937, 2.885], "in_series": ["twins by 180° on planes through [1-210], at 26° (twice the plane's angle to (0001))"]}, "boundary_energy_J_m2": {"r²SCAN": 2.549, "PBEsol": 2.572, "RPBE": 2.23}, "work_of_separation_J_m2": {"r²SCAN": 4.19, "PBEsol": 4.46, "RPBE": 3.2}, "agreement": "The methods agree on the sign of the boundary's energy, and span 13% of r²SCAN's value. The methods agree on the sign of the work of separation, and span 30% of r²SCAN's value.", "r²SCAN_plain_faces": {"about": "r²SCAN relaxed the perfect crystal's slab, 14 Å thick or more and in its smallest repeat, at the flat cut on this plane that the potential found weakest. Where the grains' planes differ, it's the mean of their two slabs. They weren't rebuilt, and here lie well above the faces that the boundary's own cut leaves. The work to those faces is the work of that cleaving less the boundary's energy.", "work_of_cleaving_the_perfect_crystal_J_m2": 7.74, "work_of_separation_to_those_faces_J_m2": 5.19}, "r²SCAN_form": {"about": "A bond joins unlike atoms within 2.78 Å, so any between like atoms go uncounted. An atom is disturbed if its nearest shells, of twelve or more atoms, lie, as a root mean square, over a tenth of the shortest bond from their places in either grain. A hole's radius is the distance from its middle to the nearest nucleus. Counts are for one boundary.", "excess_volume_A3_per_A2": 0.28, "repeat_in_coincidence_cells": 1, "repeat's_area_A2": 38.3, "the_boundary's_plane_is": "no mirror or glide plane", "disturbed_atoms_per_nm2": 44.4, "net_bonds_missing_per_nm2": 13.1, "bonds_cut_in_separation_per_nm2": 27.4, "shortest_distances_A": {"bicrystal": {"N–N": 2.48, "N–Ta": 2.08, "Ta–Ta": 2.76}, "bulk": {"N–N": 2.88, "N–Ta": 2.23, "Ta–Ta": 2.88}}, "roomiest_hole's_radius_A": {"bicrystal": 2.15, "bulk": 1.84}}, "r²SCAN_sites": {"about": "The 12 most disturbed of the boundary's unlike sites, and then the bulk's.", "columns": ["element", "height_over_the_boundary_A", "in_each_repeat", "bonds", "shortest_bond_A", "mean_bond_A", "voronoi_volume_A3", "bader_charge_e"], "rows": [["N", 0.45, 1, 6, 2.13, 2.15, 9.7, -1.78], ["N", -0.8, 1, 5, 2.08, 2.09, 10.5, -1.69], ["N", 0.59, 1, 5, 2.27, 2.32, 13.4, -1.64], ["Ta", -0.74, 1, 5, 2.08, 2.15, 11.4, 1.65], ["Ta", 0.41, 1, 6, 2.1, 2.14, 10.1, 2.07], ["N", -0.94, 1, 6, 2.17, 2.28, 11.6, -1.71], ["N", -1.84, 1, 4, 2.08, 2.09, 12.5, -1.6], ["Ta", 1.49, 1, 4, 2.15, 2.17, 13.0, 1.13], ["Ta", 0.6, 1, 5, 2.28, 2.32, 13.3, 1.42], ["N", 1.68, 1, 5, 2.1, 2.13, 10.8, -1.64], ["Ta", -1.76, 1, 5, 2.09, 2.16, 11.3, 1.71], ["Ta", 2.28, 1, 6, 2.14, 2.29, 11.6, 1.68], ["Ta", "bulk", null, 6, 2.23, 2.23, 10.8, 1.66], ["N", "bulk", null, 6, 2.23, 2.23, 10.8, -1.66]]}, "r²SCAN_other_forms": [{"repeat_in_coincidence_cells": 1, "boundary_energy_J_m2": 2.691, "excess_volume_A3_per_A2": 0.51}, {"repeat_in_coincidence_cells": 1, "boundary_energy_J_m2": 3.2, "excess_volume_A3_per_A2": 0.77}], "r²SCAN_structure": {"about": "The relaxed bicrystal, in Cartesian Å. One boundary lies at z = 12.66, and the other at about 0.", "cell": [[2.937, 0.0, 0.0], [1.468, 13.039, 0.0], [0.0, 0.0, 25.312]], "atoms": ["Ta 2.94 9.95 0.41", "N 1.47 3.82 0.45", "N 2.94 6.34 0.59", "Ta 1.47 12.49 0.60", "Ta 1.47 1.90 1.49", "N 1.47 9.02 1.68", "Ta 2.94 4.47 1.88", "N 2.94 11.44 1.99", "Ta 1.47 6.97 2.28", "N 2.94 0.81 2.62", "Ta 2.94 9.44 3.13", "N 1.47 3.33 3.16", "Ta 1.47 11.93 3.59", "N 2.94 5.83 3.60", "Ta 1.47 1.35 4.21", "N 1.47 8.28 4.28", "Ta 2.94 3.86 4.72", "N 2.94 10.79 4.84", "Ta 1.47 6.33 5.23", "N 2.94 0.22 5.41", "Ta 2.94 8.79 5.88", "N 1.47 2.71 5.95", "Ta 1.47 11.29 6.41", "N 2.94 5.19 6.48", "Ta 1.47 0.73 7.01", "N 1.47 7.65 7.08", "Ta 2.94 3.22 7.55", "N 2.94 10.13 7.60", "Ta 1.47 5.71 8.09", "N 1.47 12.63 8.19", "Ta 2.94 8.16 8.71", "N 1.47 2.06 8.77", "Ta 1.47 10.65 9.16", "N 2.94 4.57 9.29", "Ta 1.47 0.03 9.85", "N 1.47 7.07 9.98", "Ta 2.94 2.54 10.35", "N 2.94 9.54 10.39", "N 1.47 11.96 10.82", "Ta 1.47 5.11 10.89", "Ta 2.94 7.60 11.66", "N 1.47 1.40 11.72", "N 2.94 3.98 11.85", "Ta 1.47 10.19 11.91", "Ta 1.47 3.09 13.07", "N 2.94 9.22 13.11", "N 1.47 6.70 13.25", "Ta 2.94 0.54 13.26", "Ta 2.94 11.14 14.14", "N 2.94 4.02 14.34", "Ta 1.47 8.57 14.53", "N 1.47 1.60 14.65", "Ta 2.94 6.07 14.94", "N 1.47 12.23 15.28", "Ta 1.47 3.60 15.79", "N 2.94 9.70 15.82", "Ta 2.94 1.11 16.25", "N 1.47 7.20 16.25", "Ta 2.94 11.69 16.86", "N 2.94 4.76 16.94", "Ta 1.47 9.18 17.37", "N 1.47 2.25 17.49", "Ta 2.94 6.70 17.89", "N 1.47 12.82 18.06", "Ta 1.47 4.25 18.53", "N 2.94 10.33 18.61", "Ta 2.94 1.75 19.06", "N 1.47 7.84 19.14", "Ta 2.94 12.31 19.66", "N 2.94 5.39 19.74", "Ta 1.47 9.82 20.20", "N 1.47 2.91 20.26", "Ta 2.94 7.33 20.74", "N 2.94 0.41 20.84", "Ta 1.47 4.88 21.37", "N 2.94 10.97 21.43", "Ta 2.94 2.39 21.82", "N 1.47 8.47 21.95", "Ta 2.94 13.00 22.50", "N 2.94 5.97 22.63", "Ta 1.47 10.50 23.01", "N 1.47 3.50 23.05", "N 2.94 1.08 23.48", "Ta 2.94 7.93 23.55", "Ta 1.47 5.44 24.32", "N 2.94 11.64 24.37", "N 1.47 9.06 24.51", "Ta 2.94 2.85 24.57"]}, "notes_on_the_results": {"doubts": ["In r²SCAN, PBEsol and RPBE the cleaved cell is spin-polarised."]}, "run_times": ["search for the boundary's low forms, on the learned potential NEP89 (in LAMMPS) and the learned potential PET-MAD, 4 runs: 907 to 1,186 s each on 16 vCPUs (AMD EPYC, Intel Xeon).", "r²SCAN relaxation of the bulk, in our DFT code (2 atoms): 33 s on 16 vCPUs (AMD EPYC).", "r²SCAN relaxation of one form of the boundary, with single points of it and of the perfect crystal, in our DFT code, 3 runs (84 to 88 atoms): 1,044 to 1,246 s each on 16 vCPUs (AMD EPYC 9755, Intel Xeon, Intel Xeon 6975P-C).", "r²SCAN single points of the bicrystal and the perfect crystal, in our DFT code, in which at least one calculation stopped for want of memory, 3 runs: 1,768 to 2,667 s each on 16 vCPUs (AMD EPYC, Intel Xeon, Intel Xeon 6975P-C).", "r²SCAN single points of the bicrystal and the perfect crystal, in our DFT code (88 atoms): 1,180 s on 32 vCPUs (AMD EPYC).", "search for the weakest cut, on the learned potential PET-MAD, 2 runs (88 to 176 atoms): 89 to 123 s each on 16 vCPUs (Intel Xeon).", "r²SCAN relaxation and single point of the cleaved cell, in our DFT code, 2 runs (88 atoms): 9,034 to 14,616 s each on 32 vCPUs (AMD EPYC, Intel Xeon).", "search for the weakest cut, by annealing on broken bonds and then on the learned potential PET-MAD, 2 runs (88 to 176 atoms): 208 to 482 s each on 16 vCPUs (AMD EPYC).", "r²SCAN relaxation and single point of the cleaved cell, in our DFT code, 2 runs (176 atoms): 739 to 809 s each on one H100.", "r²SCAN single point of the bicrystal, on the k-points of its wider cleaved cell, in our DFT code (88 atoms): 104 s on one H100.", "PBEsol relaxation of the bulk, in our DFT code (2 atoms): 27 s on 16 vCPUs (AMD EPYC).", "PBEsol single points of the bicrystal and the perfect crystal, in our DFT code (88 atoms): 1,265 s on 16 vCPUs (Intel Xeon).", "PBEsol single point of the cleaved cell, in our DFT code (176 atoms): 192 s on one H100.", "PBEsol single point of the bicrystal, on the k-points of its wider cleaved cell, in our DFT code (88 atoms): 57 s on one H100.", "RPBE relaxation of the bulk, in our DFT code (2 atoms): 26 s on 16 vCPUs (AMD EPYC).", "RPBE single points of the bicrystal and the perfect crystal, in our DFT code (88 atoms): 1,878 s on 16 vCPUs (Intel Xeon).", "RPBE single point of the cleaved cell, in our DFT code (176 atoms): 173 s on one H100.", "RPBE single point of the bicrystal, on the k-points of its wider cleaved cell, in our DFT code (88 atoms): 59 s on one H100.", "r²SCAN single points of the bicrystal and the perfect crystal, in our DFT code, 2 runs (84 to 88 atoms): 108 to 122 s each on one H100.", "search for the perfect crystal's weakest flat cut, on the learned potential PET-MAD (50 atoms): 44 s on 8 vCPUs (AMD EPYC).", "r²SCAN relaxation and single point of the cleaved cell, in our DFT code (50 atoms): 7,455 s on 16 vCPUs (Intel Xeon)."]}